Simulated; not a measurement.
{"formula": "Fr3Cl2F", "space_group": "P-3m1", "property": "orbital make-up of the electronic states", "method": {"name": "r²SCAN+rVV10, with Löwdin's projections of the states", "program": "our DFT code", "known_error": "In our tests on 61 crystals, our DFT code and VASP agreed within 0.05 eV on a centre and 1 point on a share nine times in ten, but another choice of orbitals often changes a share by 10 to 60% of itself, and typically moves a centre by 0.1 eV, or by 0.3 for an early metal's d and 0.7 for a metal's p."}, "notes": ["Our DFT code projects the states on free atoms' orbitals, made orthogonal by Löwdin's method, and our own script averages over energy, so counts and shares are approximate.", "A shell's centre is the mean energy of the middle 80% of its filled states, over all its element's atoms, and its marks are the means around their 10% and 90% points. Its count includes its share of the bonds, so a formally empty shell has one too.", "What a shell has below the lowest energy that is counted, as in the 2s bands of N, O and F, is left out, so its count can be short.", "Energies are from the valence-band top, and states are counted down to −12 eV. A shell may have gaps between its marks, so its centre is a mean and needn't be a level. Weight in a distant band can pull a mark far out, and the centre too.", "The shares of the highest filled and the lowest empty state are means over any states that are degenerate with them. Those within 0.3 eV can differ, since a flatter band nearby can outweigh that state.", "The values leave out spin–orbit coupling.", "The remaining notes are on the crystal's structure and ground state.", "Nearly all the compounds of Fr from which the hull is built are copies of like elements' compounds, so a missing competing phase is likelier than usual.", "The gap of a halide in r²SCAN+rVV10 is typically 25 to 35% too narrow, by our tests.", "With spin–orbit coupling a gap in r²SCAN+rVV10 is usually too narrow, so it needn't be nearer the real one than the gap without."], "caution": "Some of these results are doubtful; see the notes after them.", "values": {"filled_shells": {"Cl 3p": {"electrons_per_atom": 5.8, "centre_eV": -0.3, "lower_mark_eV": -1.1, "upper_mark_eV": -0.1}, "F 2p": {"electrons_per_atom": 5.8, "centre_eV": -0.78, "lower_mark_eV": -1.3, "upper_mark_eV": -0.3}}, "shares_within_0.3_eV_of_the_valence_band_top_percent": {"Cl 3p": 87, "F 2p": 5, "the rest": 7}, "shares_within_0.3_eV_of_the_conduction_band_bottom_percent": {"Cl 3p": 1, "the rest": 99}, "shares_of_the_highest_filled_state_percent": {"Cl 3p": 76, "F 2p": 14, "the rest": 10}, "shares_of_the_lowest_empty_state_percent": {"the rest": 100}}, "structure": {"cell": {"a": 4.669, "c": 12.036}, "sites": [["Fr", "1a", 0, 0, 0], ["Fr", "2d", "1/3", "2/3", 0.3687], ["Cl", "2d", "1/3", "2/3", 0.8154], ["F", "1b", 0, 0, 0.5]], "relaxed_in": "r²SCAN+rVV10", "starting_structure": "a guess, made by putting other elements into another crystal's structure, with its cell estimated from like compounds, by learned potentials and a fit to DFT's volumes"}, "ground_state": {"method": "r²SCAN+rVV10", "program": "our DFT code", "energy_above_hull_meV_per_atom": 52, "magnetic_order": "none"}, "notes_on_the_results": {"notes": ["The rest of the states lies in shells that aren't named, such as most elements' outer s, or in no orbital, as between the atoms. At the conduction-band bottom it is so large that the named shells are a poor description. Most metals' empty p shells aren't projected on, so their neighbours' counts and shares take in part of that weight."]}, "run_times": {"this_property": ["Our DFT code, r²SCAN+rVV10 single point with density of states (6 atoms, 108 k-points, 980-point k-mesh for the density of states): 16 s on 16 vCPUs (Intel Xeon)."]}}